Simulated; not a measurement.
{"material": "I-42d CuAlS₂(103) on P4/mmm K₂PdCl₄(001)", "family": "junctions of semiconductors and insulators", "design": {"substrate": "K2PdCl4", "film": "CuAlS2", "fit": 1}, "method": "One abrupt interface between two stoichiometric slabs in vacuum, at 0 K, with the film strained to the substrate. Indices are on the axes of each space group's standard setting. Each crystal was relaxed beforehand in r²SCAN+rVV10 in VASP. The learned potential PET-MAD ranked its faces and endings, and with D3 chose the arrangement, and but for magnetic metals and some other magnets set the film's thinning and inner displacements and each slab's far face, which DFT holds as they are. r²SCAN+rVV10 in our DFT code (PAW, 480 eV, dipole correction) relaxed up to 6 Å on each side of the interface, and the same atoms of each slab alone, for up to three pairs of endings. The values are those of the pair with the highest work of separation less the cost of its two cuts, which is the potential's less what the bare slabs gain in DFT. Band edges are those of the unstrained bulk crystals in HSE06, plus any spin–orbit shift from r²SCAN in VASP, lined up by the atoms' potentials in each slab's middle, and followed to the interface along any field there.", "check_against_measurements": {"summary": "The valence offsets were compared with published measurements on 103 pairs, whatever face was measured, and the conduction offsets on 40, many of them derived from measured gaps. They were 0.91 and 0.93 eV off (root mean square). Half of the valence offsets were within 0.38 eV, but 19 missed by over 1 eV, and the worst by 3.9 eV. Sorted afterwards, those with a face that is said to be made neutral by a partly filled plane, or with a warning of a field, did no better than predicting no change, and those with a gap of over 6 eV were about 1.2 eV off. The work and the dipole are unchecked. About a fifth of the library was added after this comparison: most of its magnets, ordered alloys and semimetals, every crystal of over 24 atoms, and those with Pr, Nd or a noble gas.", "properties": {"valence offset": {"bar": "missed, with a mean error in a change of 0.92 eV, against a bar of 0.35 and 1.76 for predicting no change", "least_change_taken_as_resolved": "0.95 eV"}, "conduction offset": {"bar": "missed, with a mean error in a change of 0.70 eV, against a bar of 0.35 and 1.42 for predicting no change", "least_change_taken_as_resolved": "0.95 eV"}}}, "known_limit": "Our DFT code often warns that a k-mesh, which is shifted off Γ, lacks the crystal's symmetry. For 107 bulk crystals with that warning, the HSE06 gaps were within 0.1 eV of VASP's. Its effect on the slabs is untested.", "warnings": ["Nothing tests how far the two crystals would react in time, or whether this interface could be grown. Other faces, endings or oxygen contents can give very different values."], "caution": "Some of these results are doubtful; see the notes after them.", "substrate": {"formula": "K2PdCl4", "space_group": "P4/mmm", "lattice_lengths_A": [7.004, 7.004, 4.011], "face": "(001)", "cells_in_the_ending": 1, "outer_planes_before_relaxing": "K, PdCl₄ at 2.0 Å (the cut goes through a plane of K₂, and leaves it partly filled, with K)", "on_the_relaxed_bare_face": "each element's outermost atom lies at a depth of 0.0 Å for K, 1.6 Å for Cl and 1.7 Å for Pd", "hse06_gap_eV": 3.05, "r2scan_rvv10_gap_without_spin_orbit_coupling_eV": 1.65, "spin_orbit_coupling_included": true, "bare_ionisation_energy_eV": 5.07, "bare_electron_affinity_eV": 2.02}, "film": {"formula": "CuAlS2", "space_group": "I-42d", "lattice_lengths_A": [5.277, 5.277, 10.446], "face": "(103)", "cells_in_the_ending": 1, "outer_planes_before_relaxing": "Cu, S at 0.4 Å, Cu at 0.7 Å, S at 1.1 Å", "on_the_relaxed_bare_face": "each element's outermost atom lies at a depth of 0.0 Å for S, 0.7 Å for Cu and 1.8 Å for Al", "note": "The lattice lengths are the unstrained crystal's, and the bare levels the strained film's.", "hse06_gap_eV": 3.14, "r2scan_rvv10_gap_without_spin_orbit_coupling_eV": 2.24, "spin_orbit_coupling_included": true, "bare_ionisation_energy_eV": 6.58, "bare_electron_affinity_eV": 3.44}, "fit": "3 cells of CuAlS₂(103) on 3 of K₂PdCl₄(001), with [3-1-1] along [110], in 147.2 Å² and 273 atoms; the film is strained by +1.8% and −3.7% in the plane and +0.8% along its normal", "values": {"valence_offset_eV": -0.01, "conduction_offset_eV": 0.07, "work_of_separation_J_per_m2": 0.25, "shortest_distance_across_A": 2.21, "interface_dipole_eV": 1.49, "alignment": "between types I and II, as the two valence edges are nearly level"}, "standard_errors": {}, "definitions": {"valence_offset_eV": "The film's valence edge less the substrate's.", "conduction_offset_eV": "The film's conduction edge less the substrate's.", "work_of_separation_J_per_m2": "The energy to part the interface into two relaxed slabs, with the film still strained.", "shortest_distance_across_A": "The shortest distance between an atom of the substrate and one of the film.", "interface_dipole_eV": "How far joining raises the film's levels against the substrate's, from where a common vacuum level puts them."}, "search": ["the learned potential PET-MAD, with D3's dispersion, relaxed 32 placings of 2 pairs of endings, and has a work of separation of 0.33 J/m² for this one", "K₂PdCl₄ ends, before relaxing and in one cell of its face, in K, PdCl₄ at 2.0 Å (the cut goes through a plane of K₂, and leaves it partly filled, with K)", "CuAlS₂ ends, before relaxing and in one cell of its face, in Cu, S at 0.4 Å, Cu at 0.7 Å, S at 1.1 Å"], "other_endings": ["in the same DFT with CuAlS₂ ending in S, Al at 0.4 Å, S at 0.7 Å, Al at 1.1 Å, which ranks 0.11 J/m² behind: valence offset −1.17 eV, conduction offset −1.08 eV, dipole +0.74 eV and work of separation 0.17 J/m², with a bare ionisation energy of 6.98 eV for CuAlS₂ and S–K nearest across (its joined cell's furthest atom, of Al, moved 0.84 Å)"], "bonding": "shortest distance across 2.21 Å (Cu–Cl, the film's atom first); contacts within 1.17 times their covalent radii and 0.7 Å of both atoms' shortest: Cu–Cl 1.4 per nm² at 2.21–2.24 Å, S–K 4.1 per nm² at 3.02–3.55 Å, Cu–K 2.0 per nm² at 3.06–3.64 Å", "structure": {"cell_A": [[7.004, 7.004, 0.0], [-14.009, 7.004, 0.0], [0.0, 0.0, 56.0]], "symbols": "K Pd Cl Cl Cl Cl K K Pd Cl Cl Cl Cl K K Pd Cl Cl Cl Cl K K Pd Cl Cl Cl Cl K K Pd Cl Cl Cl Cl K K Pd Cl Cl Cl Cl K K Pd Cl Cl Cl Cl K K Pd Cl Cl Cl Cl K K Pd Cl Cl Cl Cl K K Pd Cl Cl Cl Cl K K Pd Cl Cl Cl Cl K K Pd Cl Cl Cl Cl K K Pd Cl Cl Cl Cl K K Pd Cl Cl Cl Cl K K Pd Cl Cl Cl Cl K S Al S Al S Cu S Cu S Al S Al S Cu S Cu S Al S Al S Cu S Cu S Al S Al S Cu S Cu S Al S Al S Cu S Cu S Al S Al S Cu S Cu S Al S Al S Cu S Cu S Al S Al S Cu S Cu S Al S Al S Cu S Cu S Al S Al S Cu S Cu S Al S Al S Cu S Cu S Al S Al S Cu S Cu S Al S Al S Cu S Cu S Al S Al S Cu S Cu S Al S Al S Cu S Cu S Al S Al S Cu S Cu S Al S Al S Cu S Cu S Al S Al S Cu S Cu S Al S Al S Cu S Cu S Al S Al S Cu S Cu S Al S Al S Cu S Cu", "substrate_atoms": 105, "positions_from_the_learned_potential_A": [[-6.99, 10.51, 7.43], [-7.01, 7.0, 9.17], [-8.65, 5.36, 9.12], [-5.37, 8.64, 9.13], [-5.36, 12.37, 9.14], [-1.65, 8.63, 9.11], [-7.01, 10.51, 11.2], [-3.5, 7.01, 11.09], [-7.0, 7.0, 13.16], [-8.64, 5.37, 13.16], [-5.37, 8.64, 13.16], [-5.37, 12.37, 13.16], [-1.64, 8.64, 13.16], [-7.0, 10.51, 15.17], [-3.5, 7.0, 15.17], [-7.0, 7.0, 17.17], [-8.64, 5.37, 17.17], [-5.37, 8.64, 17.17], [-5.37, 12.37, 17.17], [-1.64, 8.64, 17.17], [-7.0, 10.51, 19.18], [-3.5, 7.0, 19.18], [-7.0, 7.0, 21.18], [-8.64, 5.37, 21.18], [-5.37, 8.64, 21.18], [-5.37, 12.37, 21.18], [-1.64, 8.64, 21.18], [-7.09, 10.44, 23.22], [-3.48, 7.03, 23.13], [-7.0, 7.05, 25.61], [-8.64, 5.43, 25.47], [-5.35, 8.6, 25.1], [-5.44, 12.17, 25.04], [-1.58, 8.81, 24.92], [-3.14, 7.57, 26.98], [0.01, 3.5, 7.43], [-7.01, 14.01, 9.17], [5.36, 5.36, 9.12], [-12.37, 8.64, 9.13], [1.64, 5.36, 9.14], [-8.65, 8.63, 9.11], [-0.0, 3.5, 11.2], [-10.5, 7.01, 11.09], [0.0, 0.0, 13.16], [-8.64, 12.37, 13.16], [1.64, 1.64, 13.16], [1.64, 5.37, 13.16], [-8.64, 8.64, 13.16], [0.0, 3.5, 15.17], [-10.51, 7.0, 15.17], [0.0, 0.0, 17.17], [-8.64, 12.37, 17.17], [1.64, 1.64, 17.17], [1.64, 5.37, 17.17], [-8.64, 8.64, 17.17], [0.0, 3.5, 19.18], [-10.51, 7.0, 19.18], [0.0, 0.0, 21.18], [-8.64, 12.37, 21.18], [1.64, 1.64, 21.18], [1.64, 5.37, 21.18], [-8.64, 8.64, 21.18], [-0.0, 3.48, 23.34], [-10.54, 6.92, 23.2], [-7.02, 13.88, 25.13], [-8.72, 12.29, 25.07], [-12.32, 8.45, 25.22], [1.57, 5.41, 25.17], [-8.59, 8.74, 25.99], [-10.88, 6.41, 27.16], [-6.99, 3.5, 7.43], [-0.0, 7.0, 9.17], [-1.64, 5.36, 9.12], [1.64, 8.64, 9.13], [-5.36, 5.36, 9.14], [-1.65, 1.63, 9.11], [-0.0, 10.51, 11.2], [3.5, 7.01, 11.09], [0.0, 7.0, 13.16], [-1.64, 5.37, 13.16], [1.64, 8.64, 13.16], [-5.37, 5.37, 13.16], [-1.64, 1.64, 13.16], [-0.0, 10.51, 15.17], [3.5, 7.0, 15.17], [0.0, 7.0, 17.17], [-1.64, 5.37, 17.17], [1.64, 8.64, 17.17], [-5.37, 5.37, 17.17], [-1.64, 1.64, 17.17], [-0.0, 10.51, 19.18], [3.5, 7.0, 19.18], [0.0, 7.0, 21.18], [-1.64, 5.37, 21.18], [1.64, 8.64, 21.18], [-5.37, 5.37, 21.18], [-1.64, 1.64, 21.18], [-6.9, 3.63, 23.29], [3.48, 7.03, 23.16], [-0.0, 7.11, 25.09], [-1.69, 5.52, 25.11], [1.67, 8.72, 25.2], [-5.4, 5.38, 25.78], [-1.59, 1.56, 25.18], [3.46, 6.97, 26.87], [-11.81, 8.49, 48.57], [0.4, 1.5, 47.51], [-3.37, 4.45, 47.8], [4.19, 6.71, 46.53], [2.88, 4.98, 46.77], [0.48, 5.36, 46.6], [-0.29, 3.12, 46.09], [-2.6, 3.55, 45.83], [3.57, 8.45, 45.3], [3.65, 3.9, 44.99], [-11.25, 8.87, 44.61], [0.57, 2.17, 44.24], [-2.67, 4.78, 43.87], [4.41, 7.3, 43.51], [3.49, 5.25, 43.14], [1.26, 5.55, 42.74], [0.34, 3.47, 42.43], [-1.84, 3.77, 42.02], [-2.77, 1.73, 41.68], [-9.64, 11.3, 41.3], [-10.58, 9.27, 40.92], [1.2, 2.5, 40.55], [-2.06, 5.1, 40.21], [5.06, 7.72, 39.81], [4.14, 5.64, 39.5], [1.96, 5.94, 39.09], [1.02, 3.9, 38.75], [-1.17, 4.13, 38.37], [-2.11, 2.1, 37.99], [-9.02, 11.67, 37.62], [-9.94, 9.6, 37.28], [1.85, 2.88, 36.88], [-1.4, 5.48, 36.57], [-1.25, 1.1, 36.16], [-4.52, 3.74, 35.82], [2.62, 6.3, 35.44], [1.68, 4.27, 35.06], [-0.55, 4.5, 34.69], [-1.47, 2.43, 34.35], [-3.7, 2.72, 33.95], [-9.27, 9.97, 33.6], [2.53, 3.28, 33.26], [-12.4, 8.24, 32.89], [-0.6, 1.47, 32.49], [-3.91, 4.14, 32.16], [3.18, 6.77, 31.63], [2.36, 4.6, 31.44], [0.15, 5.21, 30.86], [-0.81, 2.91, 30.76], [-3.0, 3.34, 30.25], [-8.51, 10.32, 29.72], [-10.67, 10.1, 30.12], [-11.73, 8.68, 28.94], [0.11, 1.4, 29.36], [-2.98, 4.33, 28.32], [4.92, 7.32, 29.79], [-0.14, 6.15, 48.57], [-1.93, 6.17, 47.51], [-5.71, 9.12, 47.8], [-5.15, 4.38, 46.53], [0.54, 9.65, 46.77], [-1.85, 10.03, 46.6], [-2.63, 7.79, 46.09], [-4.94, 8.22, 45.83], [-5.77, 6.11, 45.3], [1.32, 8.57, 44.99], [0.42, 6.54, 44.61], [-1.77, 6.84, 44.24], [-5.01, 9.45, 43.87], [-4.92, 4.96, 43.51], [1.15, 9.91, 43.14], [-1.07, 10.22, 42.74], [-1.99, 8.14, 42.43], [-4.17, 8.44, 42.02], [-5.11, 6.4, 41.68], [2.04, 8.96, 41.3], [1.1, 6.94, 40.92], [-1.14, 7.17, 40.55], [-4.4, 9.77, 40.21], [-4.28, 5.38, 39.81], [-5.2, 3.31, 39.5], [-0.38, 10.61, 39.09], [-1.31, 8.57, 38.75], [-3.51, 8.8, 38.37], [-4.45, 6.77, 37.99], [-4.35, 2.33, 37.62], [1.73, 7.26, 37.28], [-0.49, 7.55, 36.88], [-3.74, 10.15, 36.57], [-3.58, 5.77, 36.16], [-6.86, 8.41, 35.82], [-6.72, 3.96, 35.44], [-0.65, 8.94, 35.06], [-2.89, 9.17, 34.69], [-3.81, 7.1, 34.35], [-6.03, 7.39, 33.95], [2.4, 7.65, 33.62], [0.2, 7.94, 33.27], [-0.72, 5.9, 32.88], [-2.94, 6.15, 32.49], [-6.24, 8.76, 32.15], [-6.18, 4.4, 31.63], [-0.04, 9.24, 31.44], [-2.25, 9.81, 30.87], [-3.13, 7.54, 30.73], [-5.35, 7.84, 30.26], [2.98, 8.3, 29.85], [0.88, 7.7, 30.12], [0.09, 6.22, 28.81], [-2.04, 6.0, 29.47], [-5.45, 9.05, 28.46], [-5.04, 5.01, 27.98], [-2.47, 10.82, 48.57], [-4.27, 10.84, 47.51], [5.97, 6.79, 47.8], [-7.48, 9.05, 46.53], [-8.8, 7.32, 46.77], [-11.19, 7.69, 46.6], [-4.96, 12.46, 46.09], [-7.27, 12.89, 45.83], [-8.11, 10.78, 45.3], [-8.02, 6.24, 44.99], [-1.91, 11.21, 44.61], [-4.1, 11.51, 44.24], [6.67, 7.12, 43.87], [-7.26, 9.63, 43.51], [-8.19, 7.58, 43.14], [-10.41, 7.89, 42.74], [-11.33, 5.81, 42.43], [-6.5, 13.11, 42.02], [-7.44, 11.07, 41.68], [-7.3, 6.63, 41.3], [-8.24, 4.6, 40.92], [-3.47, 11.84, 40.55], [0.27, 0.43, 40.21], [-6.62, 10.05, 39.81], [-7.53, 7.98, 39.5], [-9.71, 8.27, 39.09], [-10.65, 6.24, 38.75], [-12.85, 6.46, 38.37], [-6.78, 11.44, 37.99], [-6.68, 7.0, 37.62], [-7.6, 4.93, 37.28], [-9.83, 5.22, 36.88], [-13.08, 7.81, 36.57], [-5.92, 10.44, 36.16], [4.82, 6.07, 35.82], [-9.05, 8.63, 35.44], [-9.99, 6.61, 35.06], [-12.23, 6.83, 34.69], [-6.14, 11.77, 34.35], [-8.37, 12.06, 33.95], [-6.95, 5.3, 33.61], [-9.15, 5.6, 33.26], [-3.06, 10.56, 32.89], [-5.26, 10.78, 32.51], [5.5, 6.4, 32.08], [-8.51, 9.05, 31.63], [-9.32, 6.87, 31.39], [-11.52, 7.53, 30.89], [-5.39, 12.23, 30.79], [-7.55, 12.35, 30.17], [-6.18, 5.73, 29.77], [-8.33, 5.34, 30.08], [-2.27, 10.87, 28.84], [-4.41, 10.73, 29.46], [6.35, 6.56, 28.33], [-7.55, 9.3, 27.88]], "relaxed_positions_A": [[-6.99, 10.51, 7.43], [-7.01, 7.0, 9.17], [-8.65, 5.36, 9.12], [-5.37, 8.64, 9.13], [-5.36, 12.37, 9.14], [-1.65, 8.63, 9.11], [-7.01, 10.51, 11.2], [-3.5, 7.01, 11.09], [-7.0, 7.0, 13.16], [-8.64, 5.37, 13.16], [-5.37, 8.64, 13.16], [-5.37, 12.37, 13.16], [-1.64, 8.64, 13.16], [-7.0, 10.51, 15.17], [-3.5, 7.0, 15.17], [-7.0, 7.0, 17.17], [-8.64, 5.37, 17.17], [-5.37, 8.64, 17.17], [-5.37, 12.37, 17.17], [-1.64, 8.64, 17.17], [-7.0, 10.51, 19.18], [-3.5, 7.0, 19.18], [-7.0, 7.0, 21.18], [-8.64, 5.37, 21.18], [-5.37, 8.64, 21.18], [-5.37, 12.37, 21.18], [-1.64, 8.64, 21.18], [-7.09, 10.43, 23.2], [-3.49, 7.04, 23.11], [-7.0, 7.03, 25.61], [-8.64, 5.4, 25.48], [-5.37, 8.6, 25.09], [-5.45, 12.18, 25.0], [-1.59, 8.81, 24.9], [-3.16, 7.54, 26.94], [0.01, 3.5, 7.43], [-7.01, 14.01, 9.17], [5.36, 5.36, 9.12], [-12.37, 8.64, 9.13], [1.64, 5.36, 9.14], [-8.65, 8.63, 9.11], [-0.0, 3.5, 11.2], [-10.5, 7.01, 11.09], [0.0, 0.0, 13.16], [-8.64, 12.37, 13.16], [1.64, 1.64, 13.16], [1.64, 5.37, 13.16], [-8.64, 8.64, 13.16], [0.0, 3.5, 15.17], [-10.51, 7.0, 15.17], [0.0, 0.0, 17.17], [-8.64, 12.37, 17.17], [1.64, 1.64, 17.17], [1.64, 5.37, 17.17], [-8.64, 8.64, 17.17], [0.0, 3.5, 19.18], [-10.51, 7.0, 19.18], [0.0, 0.0, 21.18], [-8.64, 12.37, 21.18], [1.64, 1.64, 21.18], [1.64, 5.37, 21.18], [-8.64, 8.64, 21.18], [-0.02, 3.46, 23.3], [-10.53, 6.92, 23.19], [-7.03, 13.88, 25.07], [-8.73, 12.29, 25.03], [-12.34, 8.46, 25.2], [1.54, 5.4, 25.1], [-8.59, 8.7, 26.08], [-10.88, 6.45, 27.1], [-6.99, 3.5, 7.43], [-0.0, 7.0, 9.17], [-1.64, 5.36, 9.12], [1.64, 8.64, 9.13], [-5.36, 5.36, 9.14], [-1.65, 1.63, 9.11], [-0.0, 10.51, 11.2], [3.5, 7.01, 11.09], [0.0, 7.0, 13.16], [-1.64, 5.37, 13.16], [1.64, 8.64, 13.16], [-5.37, 5.37, 13.16], [-1.64, 1.64, 13.16], [0.0, 10.51, 15.17], [3.5, 7.0, 15.17], [0.0, 7.0, 17.17], [-1.64, 5.37, 17.17], [1.64, 8.64, 17.17], [-5.37, 5.37, 17.17], [-1.64, 1.64, 17.17], [0.0, 10.51, 19.18], [3.5, 7.0, 19.18], [0.0, 7.0, 21.18], [-1.64, 5.37, 21.18], [1.64, 8.64, 21.18], [-5.37, 5.37, 21.18], [-1.64, 1.64, 21.18], [-6.92, 3.64, 23.25], [3.49, 7.02, 23.12], [-0.02, 7.11, 25.02], [-1.7, 5.52, 25.1], [1.65, 8.72, 25.13], [-5.38, 5.38, 25.79], [-1.6, 1.57, 25.18], [3.4, 6.94, 26.76], [-11.78, 8.5, 48.62], [0.43, 1.51, 47.56], [-3.34, 4.46, 47.85], [4.22, 6.73, 46.57], [2.9, 5.0, 46.82], [0.51, 5.37, 46.65], [-0.27, 3.13, 46.13], [-2.58, 3.56, 45.87], [3.59, 8.46, 45.34], [3.68, 3.92, 45.04], [-11.22, 8.89, 44.65], [0.6, 2.18, 44.29], [-2.64, 4.8, 43.92], [4.44, 7.31, 43.55], [3.51, 5.26, 43.19], [1.29, 5.56, 42.78], [0.37, 3.49, 42.48], [-1.81, 3.78, 42.07], [-2.75, 1.75, 41.73], [-9.61, 11.31, 41.35], [-10.55, 9.29, 40.97], [1.22, 2.51, 40.6], [-2.03, 5.11, 40.25], [5.08, 7.73, 39.85], [4.17, 5.65, 39.55], [1.99, 5.95, 39.14], [1.05, 3.92, 38.8], [-1.15, 4.14, 38.42], [-2.08, 2.12, 38.04], [-8.99, 11.68, 37.66], [-9.91, 9.61, 37.32], [1.87, 2.9, 36.92], [-1.38, 5.49, 36.62], [-1.22, 1.12, 36.21], [-4.5, 3.75, 35.87], [2.65, 6.31, 35.49], [1.71, 4.29, 35.11], [-0.53, 4.51, 34.74], [-1.45, 2.44, 34.39], [-3.67, 2.73, 33.99], [-9.26, 9.97, 33.65], [2.55, 3.29, 33.29], [-12.38, 8.26, 32.93], [-0.58, 1.48, 32.53], [-3.89, 4.16, 32.21], [3.33, 6.74, 31.7], [2.36, 4.62, 31.46], [0.11, 5.15, 30.88], [-0.82, 2.9, 30.78], [-3.0, 3.35, 30.28], [-8.51, 10.34, 29.79], [-10.68, 10.14, 30.11], [-11.72, 8.65, 28.99], [0.07, 1.41, 29.35], [-3.0, 4.33, 28.35], [4.78, 7.29, 29.47], [-0.11, 6.16, 48.62], [-1.91, 6.18, 47.56], [-5.68, 9.13, 47.85], [-5.12, 4.39, 46.57], [0.57, 9.67, 46.82], [-1.82, 10.04, 46.65], [-2.6, 7.8, 46.13], [-4.91, 8.23, 45.87], [-5.75, 6.12, 45.34], [1.35, 8.59, 45.04], [0.45, 6.55, 44.65], [-1.74, 6.85, 44.29], [-4.98, 9.47, 43.92], [-4.9, 4.97, 43.55], [1.18, 9.93, 43.19], [-1.05, 10.23, 42.78], [-1.96, 8.15, 42.48], [-4.14, 8.45, 42.07], [-5.08, 6.42, 41.73], [2.06, 8.98, 41.35], [1.13, 6.95, 40.97], [-1.11, 7.18, 40.6], [-4.37, 9.78, 40.25], [-4.26, 5.4, 39.85], [-5.17, 3.32, 39.55], [-0.35, 10.62, 39.14], [-1.29, 8.59, 38.8], [-3.48, 8.81, 38.42], [-4.42, 6.79, 38.04], [-4.32, 2.34, 37.66], [1.76, 7.28, 37.32], [-0.46, 7.57, 36.92], [-3.71, 10.16, 36.62], [-3.56, 5.78, 36.21], [-6.83, 8.42, 35.87], [-6.69, 3.98, 35.49], [-0.62, 8.96, 35.11], [-2.86, 9.18, 34.74], [-3.78, 7.11, 34.39], [-6.0, 7.4, 33.99], [2.42, 7.65, 33.66], [0.22, 7.95, 33.3], [-0.71, 5.91, 32.91], [-2.92, 6.18, 32.53], [-6.2, 8.76, 32.18], [-6.13, 4.43, 31.67], [-0.04, 9.25, 31.47], [-2.27, 9.79, 30.9], [-3.12, 7.53, 30.74], [-5.34, 7.86, 30.27], [2.98, 8.3, 30.0], [0.84, 7.73, 30.09], [0.13, 6.17, 28.83], [-2.02, 6.01, 29.47], [-5.45, 9.04, 28.46], [-5.06, 5.02, 27.98], [-2.44, 10.83, 48.62], [-4.24, 10.85, 47.56], [6.0, 6.8, 47.85], [-7.45, 9.06, 46.57], [-8.77, 7.33, 46.82], [-11.16, 7.7, 46.65], [-4.94, 12.47, 46.13], [-7.25, 12.9, 45.87], [-8.08, 10.79, 45.34], [-7.99, 6.25, 45.04], [-1.88, 11.22, 44.65], [-4.07, 11.52, 44.29], [6.69, 7.13, 43.92], [-7.23, 9.64, 43.55], [-8.16, 7.59, 43.19], [-10.39, 7.9, 42.78], [-11.3, 5.82, 42.48], [-6.48, 13.12, 42.07], [-7.42, 11.09, 41.73], [-7.28, 6.64, 41.35], [-8.21, 4.62, 40.97], [-3.45, 11.85, 40.6], [0.3, 0.44, 40.25], [-6.59, 10.07, 39.85], [-7.51, 7.99, 39.55], [-9.69, 8.29, 39.14], [-10.63, 6.25, 38.8], [-12.82, 6.48, 38.42], [-6.75, 11.46, 38.04], [-6.66, 7.01, 37.66], [-7.58, 4.94, 37.32], [-9.8, 5.23, 36.92], [-13.05, 7.82, 36.62], [-5.89, 10.45, 36.21], [4.84, 6.08, 35.87], [-9.02, 8.65, 35.49], [-9.96, 6.62, 35.11], [-12.2, 6.85, 34.74], [-6.12, 11.78, 34.39], [-8.34, 12.07, 33.99], [-6.94, 5.31, 33.66], [-9.13, 5.61, 33.29], [-3.04, 10.57, 32.93], [-5.25, 10.8, 32.54], [5.55, 6.41, 32.14], [-8.44, 9.06, 31.68], [-9.31, 6.88, 31.42], [-11.55, 7.47, 30.92], [-5.39, 12.21, 30.8], [-7.56, 12.41, 30.23], [-6.18, 5.74, 29.8], [-8.33, 5.35, 30.1], [-2.23, 10.84, 28.86], [-4.38, 10.72, 29.45], [6.4, 6.52, 28.33], [-7.58, 9.32, 27.95]], "largest_force_eV_per_A": 0.032}, "notes_on_the_results": {"warnings": ["K₂PdCl₄'s bare levels, and so the dipole, are those of its partly filled plane, and may be far from a real surface's. So may the line-up, where the crystals hardly bond.", "The joined cell has rearranged, moving an atom of Cu in CuAlS₂ by 1.6 Å, and another search could end elsewhere."]}, "run_times": ["structure search with the learned potential PET-MAD and D3 (273 atoms): 564 s on 16 vCPUs (Intel Xeon).", "r²SCAN+rVV10 potentials and edges of a bulk crystal in our DFT code, 2 runs (7 to 8 atoms): 6 s each on 16 vCPUs (AMD EPYC, Intel Xeon).", "HSE06 band edges of a bulk crystal in our DFT code, 2 runs (7 to 8 atoms): 6 to 15 s each on 16 vCPUs (AMD EPYC).", "r²SCAN+rVV10 relaxation of a slab in our DFT code, 5 runs (105 to 273 atoms): 249 to 2,377 s each on 16 vCPUs (Intel Xeon).", "r²SCAN+rVV10 single point of a slab in our DFT code, 5 runs (105 to 273 atoms): 54 to 304 s each on 16 vCPUs (AMD EPYC)."]}